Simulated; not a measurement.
{"formula": "CdSb2O4", "space_group": "C2/m", "property": "effective masses", "method": {"name": "r²SCAN+rVV10 without spin–orbit coupling or phonons, as the bare bands' conductivity masses, averaged over each edge's carriers at 300 K", "program": "The DFT code and BoltzTraP2 26.3.1", "known_error": "In our tests against HSE06 with spin–orbit coupling, r²SCAN's mean masses were 8% off for the electrons of 12 semiconductors and 13% off for the holes of nine, which were mostly too light."}, "notes": ["The layers lie in the bc plane.", "A carrier's mass is the harmonic mean over directions.", "The distance to the next band is the least at one k-point, among the states within 0.1 eV of the edge.", "Spin–orbit coupling on its heavy atoms can change the masses markedly.", "Coordinates of k are in the reciprocal axes of the conventional cell.", "The remaining notes are on the crystal's structure and ground state.", "The gap in r²SCAN+rVV10 is typically 20 to 30% too narrow, by our tests."], "caution": "Some of these results are doubtful; see the notes after them.", "values": {"electron_mass_mₑ": 0.77, "electron_masses_by_direction_mₑ": {"along b": 0.56, "at 5° from c": 0.64, "at 5° from the normal to the bc plane": 1.8}, "electron_mass_within_layers_mₑ": 0.6, "electron_density_of_states_mass_mₑ": 2.0, "effective_density_of_conduction_states_at_300_K_per_cm3": 7.1e+19, "conduction_bottom_at": "Γ", "distance_to_the_next_conduction_band_eV": 0.22, "hole_mass_mₑ": 1.2, "hole_masses_by_direction_mₑ": {"along b": 0.59, "along c": 1.4, "normal to the bc plane": 18}, "hole_mass_within_layers_mₑ": 0.82, "hole_density_of_states_mass_mₑ": 1.8, "effective_density_of_valence_states_at_300_K_per_cm3": 6.2e+19, "valence_top_at": "zone-boundary point k = (1, 0, 0)", "distance_to_the_next_valence_band_eV": 0.1}, "structure": {"cell": {"a": 19.068, "b": 4.075, "c": 5.83, "beta": 100.36}, "sites": [["Cd", "4i", 0.2464, 0, 0.2493], ["Sb", "4i", 0.0933, 0, 0.8341], ["Sb", "4i", 0.4096, 0, 0.7044], ["O", "4i", 0.0949, 0, 0.1844], ["O", "4i", 0.1959, 0, 0.8716], ["O", "4i", 0.3072, 0, 0.6102], ["O", "4i", 0.4103, 0, 0.0536]], "relaxed_in": "r²SCAN+rVV10", "starting_structure": "a guess, made by putting other elements into another crystal's structure, and relaxing or resizing it with learned potentials"}, "ground_state": {"method": "r²SCAN+rVV10", "program": "dft", "energy_above_hull_meV_per_atom": 17, "magnetic_order": "none"}, "notes_on_the_results": {"notes": ["HSE06 puts the conduction bottom near k = (0, 0.4, 0.5), so the electrons' masses may differ from these.", "With spin–orbit coupling the conduction bottom is at a point near k = (0, 0.39, 0.5), so the electrons' masses may differ from these.", "The remaining notes are on the crystal's structure and ground state.", "An estimate puts this formula's other structure higher. It rests on a stored DFT result in the DFT code's r²SCAN, shifted by a fit to the scale of the DFT code's r²SCAN+rVV10. Only the shift depends on a structure that a learned potential relaxed."]}, "run_times": {"this_property": ["r²SCAN+rVV10 single point with band energies, 5 runs (14 atoms, 48 k-points): from 5 s (bands at 72 k-points) to 12 s (bands at 320 k-points) on 16 vCPUs (AMD EPYC), summing to 49 s.", "BoltzTraP2, band interpolation and Boltzmann transport (14 atoms, 4 bands, 592 irreducible k-points): 6 s on 4 vCPUs (AMD EPYC).", "Together these used 13 vCPU-minutes."]}}